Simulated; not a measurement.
{"material": "P4/nmm LaCuOSe(102) on Pnnm In₄Se₃(010)", "family": "junctions of semiconductors and insulators", "design": {"substrate": "In4Se3", "film": "LaCuOSe", "fit": 1}, "method": "One abrupt interface between two stoichiometric slabs in vacuum, at 0 K, with the film strained to the substrate. Indices are on the axes of each space group's standard setting. Each crystal was relaxed beforehand in r²SCAN+rVV10 in VASP. The learned potential PET-MAD ranked its faces and endings, and with D3 chose the arrangement, and but for magnetic metals and some other magnets set the film's thinning and inner displacements and each slab's far face, which DFT holds as they are. r²SCAN+rVV10 in our DFT code (PAW, 480 eV, dipole correction) relaxed up to 6 Å on each side of the interface, and the same atoms of each slab alone, for up to three pairs of endings. The values are those of the pair with the highest work of separation less the cost of its two cuts, which is the potential's less what the bare slabs gain in DFT. Band edges are those of the unstrained bulk crystals in HSE06, plus any spin–orbit shift from r²SCAN in VASP, lined up by the atoms' potentials in each slab's middle, and followed to the interface along any field there.", "check_against_measurements": {"summary": "The valence offsets were compared with published measurements on 103 pairs, whatever face was measured, and the conduction offsets on 40, many of them derived from measured gaps. They were 0.91 and 0.93 eV off (root mean square). Half of the valence offsets were within 0.38 eV, but 19 missed by over 1 eV, and the worst by 3.9 eV. Sorted afterwards, those with a face that is said to be made neutral by a partly filled plane, or with a warning of a field, did no better than predicting no change, and those with a gap of over 6 eV were about 1.2 eV off. The work and the dipole are unchecked. About a fifth of the library was added after this comparison: most of its magnets, ordered alloys and semimetals, every crystal of over 24 atoms, and those with Pr, Nd or a noble gas.", "properties": {"valence offset": {"bar": "missed, with a mean error in a change of 0.92 eV, against a bar of 0.35 and 1.76 for predicting no change", "least_change_taken_as_resolved": "0.95 eV"}, "conduction offset": {"bar": "missed, with a mean error in a change of 0.70 eV, against a bar of 0.35 and 1.42 for predicting no change", "least_change_taken_as_resolved": "0.95 eV"}}}, "warnings": ["Only those faces of In₄Se₃ that have small cells were tried, so it may have one of lower energy.", "Nothing tests how far the two crystals would react in time, or whether this interface could be grown. Other faces, endings or oxygen contents can give very different values."], "substrate": {"formula": "In4Se3", "space_group": "Pnnm", "lattice_lengths_A": [12.372, 15.444, 4.085], "face": "(010)", "cells_in_the_ending": 1, "outer_planes_before_relaxing": "InSe, In at 1.7 Å, Se at 2.6 Å", "on_the_relaxed_bare_face": "each element's outermost atom lies at a depth of 0.0 Å for Se and 0.4 Å for In", "hse06_gap_eV": 0.62, "r2scan_rvv10_gap_without_spin_orbit_coupling_eV": 0.45, "spin_orbit_coupling_included": true, "bare_ionisation_energy_eV": 4.86, "bare_electron_affinity_eV": 4.24}, "film": {"formula": "LaCuOSe", "space_group": "P4/nmm", "lattice_lengths_A": [4.043, 4.043, 8.748], "face": "(102)", "cells_in_the_ending": 1, "outer_planes_before_relaxing": "CuO, LaSe at 0.6 Å, LaSe at 0.9 Å, CuO at 1.5 Å", "on_the_relaxed_bare_face": "each element's outermost atom lies at a depth of 0.0 Å for O, 0.3 Å for Se, 0.5 Å for Cu and 0.6 Å for La", "note": "The lattice lengths are the unstrained crystal's, and the bare levels the strained film's.", "hse06_gap_eV": 2.62, "r2scan_rvv10_gap_without_spin_orbit_coupling_eV": 1.82, "spin_orbit_coupling_included": true, "bare_ionisation_energy_eV": 4.46, "bare_electron_affinity_eV": 1.84}, "fit": "1 cell of LaCuOSe(102) on 1 of In₄Se₃(010), with [010] along [001], in 50.5 Å² and 98 atoms; the film is strained by +3.9% and +1.1% in the plane and −1.8% along its normal", "values": {"valence_offset_eV": -0.31, "conduction_offset_eV": 1.69, "work_of_separation_J_per_m2": 0.51, "shortest_distance_across_A": 2.99, "interface_dipole_eV": -0.71, "alignment": "straddling (type I), with the lower conduction edge in In₄Se₃ and the higher valence edge in In₄Se₃"}, "standard_errors": {}, "definitions": {"valence_offset_eV": "The film's valence edge less the substrate's.", "conduction_offset_eV": "The film's conduction edge less the substrate's.", "work_of_separation_J_per_m2": "The energy to part the interface into two relaxed slabs, with the film still strained.", "shortest_distance_across_A": "The shortest distance between an atom of the substrate and one of the film.", "interface_dipole_eV": "How far joining raises the film's levels against the substrate's, from where a common vacuum level puts them."}, "search": ["the learned potential PET-MAD, with D3's dispersion, relaxed 32 placings, and has a work of separation of 0.54 J/m² for this one", "In₄Se₃ ends, before relaxing and in one cell of its face, in InSe, In at 1.7 Å, Se at 2.6 Å", "LaCuOSe ends, before relaxing and in one cell of its face, in CuO, LaSe at 0.6 Å, LaSe at 0.9 Å, CuO at 1.5 Å"], "other_endings": [], "bonding": "shortest distance across 2.99 Å (Se–In, the film's atom first); contacts within 1.17 times their covalent radii and 0.7 Å of both atoms' shortest: Se–In 2.0 per nm² at 2.99 Å, Cu–In 2.0 per nm² at 3.17 Å, La–Se 4.0 per nm² at 3.30–3.32 Å", "structure": {"cell_A": [[4.085, 0.0, 0.0], [0.0, 12.372, 0.0], [0.0, 0.0, 60.48]], "symbols": "In Se In Se In In Se Se In In Se In Se In In Se In Se In In Se Se In In Se In Se In In Se In Se In In Se Se In In Se In Se In Cu O Se La La Se Cu O Cu O Se La La Se Cu O Cu O Se La La Se Cu O Cu O Se La La Se Cu O Cu O Se La La Se Cu O Cu O Se La La Se Cu O Cu O Se La La Se Cu O", "substrate_atoms": 42, "positions_from_the_learned_potential_A": [[4.08, 11.02, 7.58], [4.08, 8.15, 7.22], [2.04, 7.89, 8.85], [2.04, 10.44, 9.89], [2.05, 6.51, 11.26], [4.08, 10.43, 11.72], [2.05, 1.74, 11.74], [0.01, 7.88, 12.5], [2.04, 4.15, 12.79], [0.01, 0.52, 13.04], [0.0, 4.32, 14.54], [2.04, 7.49, 14.9], [2.04, 10.44, 14.91], [0.0, 1.78, 15.51], [0.0, 10.59, 16.58], [2.04, 1.93, 17.18], [2.04, 4.88, 17.19], [0.0, 8.05, 17.54], [0.0, 12.06, 18.93], [2.04, 8.18, 19.3], [0.0, 4.46, 19.57], [2.04, 10.65, 20.24], [0.0, 1.99, 20.51], [2.04, 5.87, 20.88], [2.04, 1.87, 22.27], [0.0, 11.07, 22.62], [0.0, 8.11, 22.63], [2.04, 4.41, 23.23], [2.04, 7.97, 24.3], [0.0, 4.26, 24.9], [0.0, 1.3, 24.91], [2.04, 10.51, 25.26], [2.04, 6.69, 26.76], [4.08, 10.3, 27.01], [2.05, 1.73, 27.31], [4.08, 7.93, 28.08], [2.02, 4.29, 28.17], [0.01, 0.32, 28.48], [4.07, 4.31, 29.96], [4.07, 1.77, 30.84], [2.02, 2.05, 32.52], [2.03, 5.38, 32.49], [2.0, 11.27, 52.77], [2.01, 5.33, 53.26], [2.0, 8.85, 52.93], [2.0, 3.1, 52.65], [4.04, 6.24, 52.52], [4.04, 0.23, 52.53], [4.04, 9.9, 51.95], [4.04, 3.93, 51.89], [2.01, 8.67, 50.48], [2.0, 2.54, 50.43], [2.01, 6.15, 49.95], [2.0, 0.21, 49.84], [4.04, 3.41, 49.54], [4.04, 9.82, 49.47], [4.05, 7.36, 49.08], [4.04, 1.1, 48.99], [2.0, 5.8, 47.49], [2.0, 12.03, 47.55], [2.0, 3.3, 47.05], [2.0, 9.73, 46.94], [4.04, 0.53, 46.69], [4.04, 6.97, 46.58], [4.05, 4.47, 46.14], [4.04, 10.61, 46.09], [2.0, 2.95, 44.58], [2.0, 9.18, 44.63], [2.0, 0.45, 44.14], [2.0, 6.88, 44.03], [4.04, 10.05, 43.78], [4.04, 4.12, 43.67], [4.05, 1.62, 43.23], [4.04, 7.76, 43.17], [2.0, 0.1, 41.66], [2.0, 6.33, 41.72], [2.0, 9.97, 41.22], [2.0, 4.03, 41.11], [4.04, 7.2, 40.86], [4.04, 1.27, 40.76], [4.05, 11.15, 40.31], [4.04, 4.91, 40.26], [2.0, 9.61, 38.74], [2.0, 3.46, 38.81], [2.01, 7.15, 38.34], [2.0, 1.16, 38.2], [4.04, 4.34, 37.98], [4.05, 10.78, 37.84], [4.05, 8.29, 37.29], [4.04, 2.05, 37.32], [2.0, 7.14, 35.89], [2.0, 0.61, 35.88], [2.0, 4.46, 35.42], [1.99, 10.69, 35.27], [4.04, 1.4, 35.02], [4.04, 8.11, 34.79], [4.05, 5.74, 35.01], [4.05, 11.54, 34.54]], "relaxed_positions_A": [[4.08, 11.02, 7.58], [4.08, 8.15, 7.22], [2.04, 7.89, 8.85], [2.04, 10.44, 9.89], [2.05, 6.51, 11.26], [4.08, 10.43, 11.72], [2.05, 1.74, 11.74], [0.01, 7.88, 12.5], [2.04, 4.15, 12.79], [0.01, 0.52, 13.04], [0.0, 4.32, 14.54], [2.04, 7.49, 14.9], [2.04, 10.44, 14.91], [0.0, 1.78, 15.51], [0.0, 10.59, 16.58], [2.04, 1.93, 17.18], [2.04, 4.88, 17.19], [0.0, 8.05, 17.54], [0.0, 12.06, 18.93], [2.04, 8.18, 19.3], [0.0, 4.46, 19.57], [2.04, 10.65, 20.24], [0.0, 1.99, 20.51], [2.04, 5.87, 20.88], [2.04, 1.87, 22.27], [0.0, 11.07, 22.62], [0.0, 8.11, 22.63], [2.04, 4.41, 23.23], [2.04, 7.97, 24.3], [0.0, 4.26, 24.9], [0.0, 1.3, 24.91], [2.04, 10.51, 25.26], [2.04, 6.73, 26.79], [4.08, 10.33, 27.0], [2.04, 1.79, 27.32], [4.08, 7.98, 28.1], [2.04, 4.33, 28.21], [-0.01, 0.36, 28.48], [4.08, 4.37, 29.97], [4.07, 1.83, 30.83], [2.03, 2.12, 32.52], [2.03, 5.33, 32.56], [2.0, 11.23, 52.78], [2.01, 5.3, 53.27], [2.0, 8.81, 52.94], [2.01, 3.06, 52.65], [4.05, 6.21, 52.53], [4.04, 0.2, 52.54], [4.05, 9.87, 51.95], [4.05, 3.89, 51.9], [2.01, 8.64, 50.48], [2.01, 2.51, 50.43], [2.01, 6.12, 49.96], [2.0, 0.17, 49.85], [4.05, 3.37, 49.54], [4.05, 9.78, 49.47], [4.06, 7.33, 49.09], [4.05, 1.07, 49.0], [2.01, 5.76, 47.5], [2.01, 11.99, 47.55], [2.01, 3.26, 47.06], [2.01, 9.7, 46.95], [4.05, 0.49, 46.7], [4.05, 6.93, 46.59], [4.05, 4.44, 46.15], [4.05, 10.57, 46.09], [2.01, 2.91, 44.58], [2.01, 9.14, 44.64], [2.01, 0.41, 44.14], [2.01, 6.85, 44.03], [4.05, 10.01, 43.78], [4.05, 4.08, 43.68], [4.05, 1.59, 43.23], [4.05, 7.72, 43.18], [2.01, 0.06, 41.67], [2.01, 6.29, 41.72], [2.01, 9.93, 41.23], [2.01, 4.0, 41.12], [4.05, 7.16, 40.87], [4.05, 1.23, 40.76], [4.05, 11.11, 40.32], [4.05, 4.87, 40.26], [2.01, 9.57, 38.73], [2.01, 3.43, 38.81], [2.01, 7.11, 38.34], [2.01, 1.12, 38.2], [4.05, 4.32, 37.97], [4.05, 10.74, 37.84], [4.05, 8.28, 37.25], [4.05, 2.01, 37.32], [2.0, 7.16, 35.91], [2.01, 0.58, 35.87], [2.0, 4.41, 35.41], [2.01, 10.68, 35.22], [4.05, 1.4, 35.02], [4.05, 8.05, 34.76], [4.05, 5.71, 34.98], [4.05, 11.52, 34.5]], "largest_force_eV_per_A": 0.025}, "run_times": ["structure search with the learned potential PET-MAD and D3 (98 atoms): 205 s on 16 vCPUs (AMD EPYC).", "r²SCAN+rVV10 potentials and edges of a bulk crystal in our DFT code, 2 runs (8 to 28 atoms): 5 to 11 s each on 16 vCPUs (AMD EPYC).", "HSE06 band edges of a bulk crystal in our DFT code (28 atoms): 13 s on 60 vCPUs (AMD EPYC).", "HSE06 band edges of a bulk crystal in our DFT code (8 atoms): 14 s on 16 vCPUs (Intel Xeon).", "r²SCAN+rVV10 relaxation of a slab in our DFT code, 3 runs (42 to 98 atoms): 50 to 1,138 s each on 16 vCPUs (AMD EPYC, Intel Xeon).", "r²SCAN+rVV10 single point of a slab in our DFT code, 3 runs (42 to 98 atoms): 90 to 199 s each on 16 vCPUs (AMD EPYC, Intel Xeon)."]}